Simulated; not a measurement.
{"property": "ideal shear strength", "host": "BaF2", "host_structure": "fluorite-type", "load": "shear on (1 1 1) along [1 1 -2]", "series": ["Ideal strengths of fluorite-type BaF2", "The ideal strength of fluorite-type crystals in shear on (1 1 1) along [1 1 -2]"], "definition": "The crystal's (1 1 1) planes, whose normal is z, are sheared evenly towards [1 1 -2], which is x, with its atoms and the other five stresses relaxed. The ideal strength is the first peak of the true stress against the engineering strain, along a path that keeps the cell's periodicity and the symmetry that the load leaves. It is an upper bound for a crystal with no defects, and real ones usually fail far below it.", "method": "r²SCAN, PBEsol and RPBE each relaxed the crystal and followed its own path, in VASP 6.6.1 (a patched build), in a cell of 3 atoms with 512 k-points and Gaussian smearing of 0.07 eV. All values are from plane waves to 600 eV and the PAW datasets Ba_sv_GW and F_GW_new. Stresses were corrected for the basis's Pulay stress. An optimiser of ours relaxed whatever the load's symmetry leaves free, until what was left should change the stress by about 1% or 0.02 GPa, though a point, even the peak, can be some 6% high where the crystal is about to give way. The highest point was then nudged, within that symmetry, and relaxed again more tightly. A fall of under 2% or 0.03 GPa isn't counted as a peak. The peak is the highest calculated point, so its strain can be off by half a step, and its stress can be about 2% low. HSE06 is a single point at r²SCAN's peak, on 125 k-points. Its stress is the slope of its energy along that path, with r²SCAN's change to the finer mesh added, so it only estimates its own peak. The runs had no spin. r²SCAN's path was tested near its highest stress, and further back if it was unstable there. The test took the phonons by finite displacements (Phonopy), at the 8 wavevectors of a supercell of 24 atoms with 15 k-points, and long waves in every direction from the elastic constants under that stress. It misses instabilities at other wavevectors, and any that has healed by that strain. Wavevectors are in the conventional cell's reciprocal vectors. A long wave's stiffness isn't given where a phonon at Γ is imaginary. Gaps are those on the k-mesh. There is no spin–orbit coupling, zero-point motion or temperature.", "known_errors": "On the cases calculated so far, the main method missed its check against published measurements, most of them taken from abstracts or at second hand: a crystal's lowest limit in shear differed from the stress at an indenter's first pop-in by 38% (1.9 GPa) at the median of 22 crystals, and was the higher in 12, and the order was right in 83% of the pairs whose measurements differ by over 30%. In a sample of cases, a finer k-mesh with less smearing moved most peaks by under 1%, but several metals' by up to 7%. Where a curve pauses, the mesh can also decide whether that pause counts as the first peak, and so change the value severalfold. Single points in a second code, our DFT code, on the same structures gave most peak stresses within 2%, and all over 1 GPa within 6%. Where PBEsol's peak was estimated in the same way as HSE06's, as a test, it missed that functional's own by 1% at the median, but by over 10% in a few cases.", "peak_stress_GPa": {"r2SCAN": 8.98, "PBEsol": 8.42, "RPBE": 4.83, "HSE06": 8.66}, "agreement": "The methods span 4.15 GPa, or 54% of their mean size.", "strain_at_the_peak_percent": {"r2SCAN": 35.0, "PBEsol": 35.0, "RPBE": 26.7}, "how_the_path_ends": {"r2SCAN and PBEsol": "The stress falls steeply or the crystal gives way between the peak and a strain of 35.9%.", "RPBE": "The stress passes through a smooth peak."}, "earlier_instability": "In r²SCAN the path becomes unstable at about 27.2% strain and 7.07 GPa, which is 79% of its highest stress, by a soft phonon at q = (1, 0, 0). Beyond that the crystal would leave this path. It may fail there, or turn into a less symmetric form that carries more, which wasn't followed.", "peak_stress_over_modulus_under_this_load_r2SCAN": 0.356, "unstrained_crystal": {"space_group": "Fm-3m (225)", "conventional_cell_to_which_the_indices_refer": {"r2SCAN": {"a_ang": 6.194}, "PBEsol": {"a_ang": 6.139}, "RPBE": {"a_ang": 6.359}}, "modulus_under_this_load_from_the_elastic_constants_r2SCAN_GPa": 25.2, "the_same_from_a_parabola_through_the_path's_first_three_points_r2SCAN_GPa": 25.3, "structure_r2SCAN": {"cell_ang": [[-1.264, 2.19, 3.576], [-1.264, -2.19, 3.576], [2.529, 0.0, 3.576]], "atoms_ang": ["Ba 0.000 0.000 0.000", "F 0.000 0.000 2.682", "F 0.000 0.000 8.047"]}}, "path_r2SCAN": {"columns": ["strain_percent", "stress_GPa", "energy_meV_per_atom", "volume_change_percent", "strain_along_z_percent", "the_F–F_bond_that_stretches_most_ang", "gap_eV"], "rows": ["0.0 | 0.0 | 0.0 | 0.0 | 0.0 | 3.097 | 7.41", "1.4 | 0.35 | 0.3 | 0.0 | 0.0 | 3.112 | 7.4", "3.5 | 0.89 | 1.9 | 0.0 | 0.0 | 3.133 | 7.38", "7.0 | 1.77 | 7.7 | -0.1 | 0.0 | 3.168 | 7.31", "10.5 | 2.65 | 17.3 | -0.2 | 0.0 | 3.202 | 7.21", "14.0 | 3.56 | 30.8 | -0.2 | 0.1 | 3.236 | 7.09", "17.5 | 4.47 | 48.3 | -0.3 | 0.2 | 3.268 | 6.93", "21.0 | 5.4 | 69.8 | -0.3 | 0.3 | 3.298 | 6.76", "24.5 | 6.35 | 95.5 | -0.2 | 0.7 | 3.326 | 6.56", "28.0 | 7.27 | 125.1 | 0.1 | 1.3 | 3.351 | 6.35", "31.5 | 8.16 | 158.7 | 0.6 | 2.1 | 3.373 | 6.13", "35.0 | 8.98 | 197.7 | 1.4 | 3.9 | 3.437 | 5.9", "35.9 | 6.48 | 212.0 | 5.8 | 11.6 | 3.791 | 5.92"]}, "tests_of_stability_r2SCAN": {"columns": ["strain_percent", "lowest_phonon", "stiffness_of_the_softest_long_wave_GPa"], "rows": ["21.0 | 1.72 THz at q = (0.5, 0.5, 0.5) | 12.7", "24.5 | 1.63 THz at q = (0.5, 0.5, 0.5) | 8.8", "28.0 | 0.88i THz at q = (1, 0, 0) | 4.5", "31.5 | 2.38i THz at q = (0, 0, 1) | -0.4", "35.0 | 3.51i THz at q = (0, 0, 1) | –"]}, "path_PBEsol_strain_percent_and_stress_GPa": "0.0 0.0; 1.4 0.36; 3.5 0.9; 7.0 1.8; 10.5 2.7; 14.0 3.6; 17.5 4.5; 21.0 5.41; 24.5 6.32; 28.0 7.19; 31.5 8.01; 35.0 8.42; 35.9 7.59", "path_RPBE_strain_percent_and_stress_GPa": "0.0 0.0; 1.4 0.32; 3.5 0.79; 7.0 1.55; 10.5 2.3; 14.0 3.0; 17.5 3.67; 21.0 4.27; 24.5 4.76; 26.7 4.83; 28.0 4.82; 28.9 4.76; 29.8 4.55; 31.5 3.99", "at_the_highest_stress_r2SCAN": {"space_group": "C2/m (12)", "stresses_xx_yy_zz_yz_xz_xy_GPa_tension_positive": [0.02, 0.01, 0.02, 0.0, 8.98, 0.0], "bonds_in_the_cell_with_their_lengths_unstrained_and_here_ang": ["2 F–F: 3.10 to 3.44", "2 F–F: 3.10 to 3.41", "2 Ba–F: 2.68 to 2.93", "2 Ba–F: 2.68 to 2.90", "4 Ba–F: 2.68 to 2.58", "1 F–F: 3.10 to 2.70", "1 F–F: 3.10 to 2.52"], "structure": {"cell_ang": [[0.021, 2.195, 3.718], [0.021, -2.195, 3.718], [3.714, 0.0, 3.718]], "atoms_ang": ["Ba 0.000 0.000 0.000", "F 0.977 0.000 2.761", "F 2.779 0.000 8.391"]}}, "gaps_there_on_HSE06's_mesh_eV": {"HSE06": 7.27, "r2SCAN": 5.9}, "run_times": ["r²SCAN relaxation of the crystal, in VASP (3 atoms): 126 s on 16 vCPUs (AMD EPYC).", "r²SCAN relaxations along the path, in VASP, 2 runs (3 atoms): 994 to 1,415 s each on 16 vCPUs (AMD EPYC).", "HSE06 single point at the peak, in VASP (3 atoms): 292 s on 32 vCPUs (Intel Xeon).", "r²SCAN single point at the peak, in VASP (3 atoms): 22 s on 16 vCPUs (AMD EPYC).", "r²SCAN phonons and stiffness of the unstrained crystal, in VASP (24 atoms): 482 s on 32 vCPUs (AMD EPYC).", "r²SCAN phonons and stiffness of the strained crystal, in VASP, 5 runs (24 atoms): 758 to 1,097 s each on 32 vCPUs (AMD EPYC, Intel Xeon).", "PBEsol relaxation of the crystal, in VASP (3 atoms): 22 s on 16 vCPUs (Intel Xeon).", "PBEsol relaxations along the path, in VASP (3 atoms): 926 s on 16 vCPUs (AMD EPYC).", "RPBE relaxation of the crystal, in VASP (3 atoms): 27 s on 16 vCPUs (AMD EPYC).", "RPBE relaxations along the path, in VASP (3 atoms): 578 s on 16 vCPUs (AMD EPYC)."]}